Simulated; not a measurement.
{"formula": "LaAs3O9", "space_group": "C222_1", "property": "lattice thermal conductivity", "of": {"temperature_K": 300}, "method": {"name": "harmonic phonons by finite displacements in r²SCAN", "program": "Our DFT code for the forces and phonopy 4.13 for the interpolation, with our own scripts for the force constants and sums", "known_error": "In our tests of r²SCAN, 11 of 136 crystals with a measured structure had an imaginary mode, and in 7 crystals whose lowest mode was at 20i to 73i cm⁻¹, VASP's lay within 9 cm⁻¹ of it."}, "notes": ["Wavevectors q are in the reciprocal axes of the conventional cell.", "The remaining notes are on the crystal's structure and ground state.", "The gap in r²SCAN is typically 20 to 30% too narrow, by our tests."], "caution": "Some of these results are doubtful; see the notes after them.", "structure": {"cell": {"a": 9.034, "b": 11.713, "c": 7.653}, "sites": [["La", "4a", 0.1201, 0, 0], ["As", "4a", 0.7478, 0, 0], ["As", "8c", 0.0188, 0.3241, 0.4561], ["O", "4b", 0, 0.3879, 0.25], ["O", "8c", 0.0097, 0.1868, 0.0471], ["O", "8c", 0.1339, 0.3874, 0.9391], ["O", "8c", 0.1485, 0.025, 0.6742], ["O", "8c", 0.1716, 0.3733, 0.5411]], "relaxed_in": "r²SCAN", "starting_structure": "a guess, made by putting other elements into another crystal's structure, and relaxing or resizing it with learned potentials"}, "values": {"conductivity_W_per_m_K": null}, "ground_state": {"method": "r²SCAN", "program": "our DFT code", "energy_above_hull_meV_per_atom": 31, "magnetic_order": "none"}, "notes_on_the_results": {"notes": ["No conductivity was calculated, since the Boltzmann equation needs every phonon to be real.", "There are imaginary modes at 1 of the 7 wavevectors that were calculated. The lowest calculated mode is 26i cm⁻¹ at q = (2/5, 0, 0). It has 67% of its kinetic energy on O and 27% on As. O moves furthest. So the crystal would distort at 0 K, unless zero-point motion prevents it. Heat can make such a structure stable, which harmonic phonons can't show.", "The remaining notes are on the crystal's structure and ground state.", "Learned potentials relaxed some other structures of this formula and put them higher, and DFT didn't calculate them, so one may still be lower."]}, "run_times": {"this_property": ["Our DFT code, r²SCAN single point, 2 runs (26 atoms): 33 s (32 k-points) and 38 s (45 k-points) on 4 vCPUs (AMD EPYC).", "Our DFT code, r²SCAN single point, 202 runs: from 8 s (26 atoms, 32 k-points) to 75 s (130 atoms, 9 k-points) on 16 vCPUs (AMD EPYC), summing to 77 min.", "Our DFT code, r²SCAN DFPT permittivity and Born charges with their ground state (26 atoms, 3×3×3 k-mesh, further k-points of its own for the field's response): 25 s on 16 vCPUs (AMD EPYC).", "phonopy, phonon spectrum and thermal properties from given force constants (26 atoms): 6 s on 4 vCPUs (AMD EPYC).", "phonopy, phonon density of states from given force constants (26 atoms): 3 s on 4 vCPUs (AMD EPYC).", "Together these used 21 vCPU-hours."]}}